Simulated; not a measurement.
{"material": "Fm-3m ZrN(100) on P6₃mc BeO(11-20)", "family": "metals on semiconductors and insulators", "design": {"substrate": "BeO", "film": "ZrN", "fit": 1}, "method": "One abrupt interface between two stoichiometric slabs in vacuum, at 0 K, with the film strained to the substrate. Indices are on the axes of each space group's standard setting. Each crystal was relaxed beforehand in r²SCAN+rVV10 in VASP. The learned potential PET-MAD ranked its faces and endings, and with D3 chose the arrangement, and but for magnetic metals and some other magnets set the film's thinning and inner displacements and each slab's far face, which DFT holds as they are. r²SCAN+rVV10 in our DFT code (PAW, 480 eV, dipole correction) relaxed up to 6 Å on each side of the interface, and the same atoms of each slab alone, for up to three pairs of endings. The values are those of the pair with the highest work of separation less the cost of its two cuts, which is the potential's less what the bare slabs gain in DFT. Band edges are those of the unstrained bulk crystals in HSE06, plus any spin–orbit shift from r²SCAN in VASP, lined up by the atoms' potentials in each slab's middle, and followed to the interface along any field there.", "check_against_measurements": {"summary": "The barriers were compared with published measurements on 249 pairs, whatever face was measured and with a pair's two barriers related by its measured gap, and were 0.45 eV off for electrons and 0.53 for holes (root mean square), with the largest misses on wide gaps. Their differences between two substrates under one metal beat predicting none, though for electrons only narrowly without the gaps of over 5 eV, but those between two metals on one substrate didn't: they were 0.44 eV off against 0.38, though 70% of those measured at 0.2 eV or more had the right sign. The works were compared with those of 62 pairs, mostly from liquid drops on ceramics or glass and then raised by 28% (the median by which the solid metals' calculated surface energies exceed their liquids' measured surface tensions), and were 0.76 J/m² too high on average, most of all on nitrides, SiC and diamond, and their differences were worse than predicting none (1.04 against 0.54 J/m²). The dipole is unchecked. Where two metals' barriers were calculated to differ by 0.65 eV or more, the measured difference was typically a third of that, so a ranking of metals is the calculation's, and may not hold in real contacts. The 25 electron barriers that were calculated at 0.6 eV or less, with 1.5 eV or more for holes, were 0.5 eV too low on average. About a fifth of the library was added after this comparison: most of its magnets, ordered alloys and semimetals, every crystal of over 24 atoms, and those with Pr, Nd or a noble gas. Eleven electron barriers with those metals, seven of them Cr's, were then 0.77 eV off, or 0.43 without Cr on BN, which was 2.2 eV too low. Three more were stopped unfinished.", "properties": {"electron barrier": {"bar": "missed, with an error in a change of substrate of 0.63 eV, against a bar of 0.40 and 1.31 for predicting no change", "least_change_taken_as_resolved": "0.65 eV"}, "hole barrier": {"bar": "missed, with an error in a change of substrate of 0.80 eV, against a bar of 0.40 and 1.71 for predicting no change", "least_change_taken_as_resolved": "0.8 eV"}}, "failed": {"a barrier's change between two metals on one substrate": "an error of 0.44 eV, against a bar of 0.40 and 0.38 for predicting no change", "work of separation": "an error in a change of 1.04 J/m², against a bar of 0.45 and 0.54 for predicting no change"}}, "known_limit": "Against measurements of liquid metals on crystals with a gap, this method's works of separation did worse than predicting no change. They are those of ideal, clean faces, and can be many times the measured ones, above all on diamond, SiC and nitrides.", "warnings": ["Nothing tests how far the two crystals would react in time, or whether this interface could be grown. Other faces, endings or oxygen contents can give very different values."], "substrate": {"formula": "BeO", "space_group": "P6_3mc", "lattice_lengths_A": [2.689, 2.689, 4.366], "face": "(11-20)", "cells_in_the_ending": 1, "outer_planes_before_relaxing": "Be₂O₂, Be₂O₂ at 1.3 Å, Be₂O₂ at 2.7 Å", "on_the_relaxed_bare_face": "each element's outermost atom lies at a depth of 0.0 Å for O and 0.2 Å for Be", "hse06_gap_eV": 9.59, "r2scan_rvv10_gap_without_spin_orbit_coupling_eV": 8.51, "spin_orbit_coupling_included": false, "bare_ionisation_energy_eV": 8.56, "bare_electron_affinity_eV": -1.03}, "film": {"formula": "ZrN", "space_group": "Fm-3m", "lattice_lengths_A": [4.58, 4.58, 4.58], "face": "(100)", "cells_in_the_ending": 1, "outer_planes_before_relaxing": "ZrN, ZrN at 2.3 Å", "on_the_relaxed_bare_face": "each element's outermost atom lies at a depth of 0.0 Å for N and 0.2 Å for Zr", "note": "The lattice lengths are the unstrained crystal's, and the bare levels the strained film's.", "bare_work_function_eV": 2.08}, "fit": "2 cells of ZrN(100) on 1 of BeO(11-20), with [010] along [0001], in 20.3 Å² and 72 atoms; the film is strained by +1.7% and −4.7% in the plane and +0.8% along its normal", "values": {"electron_barrier_eV": 4.55, "hole_barrier_eV": 5.04, "work_of_separation_J_per_m2": 2.53, "shortest_distance_across_A": 1.89, "interface_dipole_eV": -1.44}, "standard_errors": {}, "definitions": {"electron_barrier_eV": "The substrate's conduction edge less the Fermi level.", "hole_barrier_eV": "The Fermi level less the substrate's valence edge.", "work_of_separation_J_per_m2": "The energy to part the interface into two relaxed slabs, with the film still strained.", "shortest_distance_across_A": "The shortest distance between an atom of the substrate and one of the film.", "interface_dipole_eV": "How far joining raises the film's levels against the substrate's, from where a common vacuum level puts them."}, "search": ["the learned potential PET-MAD, with D3's dispersion, relaxed 32 placings, and has a work of separation of 2.72 J/m² for this one", "BeO ends, before relaxing and in one cell of its face, in Be₂O₂, Be₂O₂ at 1.3 Å, Be₂O₂ at 2.7 Å", "ZrN ends, before relaxing and in one cell of its face, in ZrN, ZrN at 2.3 Å"], "other_endings": [], "bonding": "shortest distance across 1.89 Å (N–Be, the film's atom first); contacts within 1.17 times their covalent radii and 0.7 Å of both atoms' shortest: N–Be 9.8 per nm² at 1.89 Å, Zr–O 9.8 per nm² at 2.19 Å", "structure": {"cell_A": [[4.366, 0.0, 0.0], [0.0, 4.657, 0.0], [0.0, 0.0, 43.2]], "symbols": "Be Be O O Be Be O O Be Be O O Be Be O O Be Be O O Be Be O O Be Be O O Be Be O O Be Be O O Be Be O O Be Be O O Be Be O O Zr N Zr N Zr N Zr N Zr N Zr N Zr N Zr N Zr N Zr N Zr N Zr N", "substrate_atoms": 48, "positions_from_the_learned_potential_A": [[4.26, 0.61, 7.62], [2.07, 4.05, 7.62], [2.76, 0.76, 7.44], [0.57, 3.9, 7.44], [0.0, 3.09, 8.7], [2.19, 1.57, 8.7], [2.72, 3.11, 8.73], [0.54, 1.55, 8.74], [4.36, 0.77, 10.11], [2.18, 3.89, 10.11], [2.72, 0.78, 10.09], [0.53, 3.88, 10.09], [4.37, 3.1, 11.43], [2.18, 1.55, 11.43], [2.72, 3.1, 11.43], [0.53, 1.55, 11.43], [4.37, 0.78, 12.78], [2.18, 3.88, 12.78], [2.72, 0.78, 12.78], [0.53, 3.88, 12.78], [4.37, 3.1, 14.12], [2.18, 1.55, 14.12], [2.72, 3.1, 14.12], [0.53, 1.55, 14.12], [4.37, 0.78, 15.46], [2.18, 3.88, 15.46], [2.72, 0.78, 15.46], [0.53, 3.88, 15.46], [4.37, 3.1, 16.81], [2.18, 1.55, 16.81], [2.72, 3.1, 16.81], [0.53, 1.55, 16.81], [4.36, 0.78, 18.13], [2.18, 3.88, 18.12], [2.72, 0.77, 18.16], [0.54, 3.88, 18.16], [4.36, 3.1, 19.47], [2.18, 1.56, 19.47], [2.72, 3.1, 19.48], [0.54, 1.55, 19.48], [4.36, 0.77, 20.8], [2.18, 3.89, 20.8], [2.73, 0.77, 20.86], [0.54, 3.89, 20.86], [4.35, 3.08, 22.11], [2.17, 1.58, 22.11], [2.74, 3.08, 22.09], [0.56, 1.57, 22.09], [0.29, 3.5, 35.54], [2.48, 3.5, 35.76], [0.29, 1.17, 33.34], [0.29, 3.49, 33.37], [0.29, 3.5, 31.05], [2.48, 3.5, 31.05], [0.29, 1.17, 28.74], [0.29, 3.5, 28.74], [0.29, 3.5, 26.44], [0.29, 1.16, 26.46], [0.3, 1.15, 24.21], [0.31, 3.51, 24.01], [2.48, 1.17, 35.54], [0.29, 1.17, 35.76], [2.48, 3.5, 33.34], [2.48, 1.17, 33.37], [2.48, 1.17, 31.05], [0.29, 1.17, 31.05], [2.48, 3.5, 28.74], [2.48, 1.17, 28.74], [2.48, 1.16, 26.44], [2.48, 3.49, 26.46], [2.48, 3.51, 24.21], [2.49, 1.15, 24.01]], "relaxed_positions_A": [[4.26, 0.61, 7.62], [2.07, 4.05, 7.62], [2.76, 0.76, 7.44], [0.57, 3.9, 7.44], [0.0, 3.09, 8.7], [2.19, 1.57, 8.7], [2.72, 3.11, 8.73], [0.54, 1.55, 8.74], [4.36, 0.77, 10.11], [2.18, 3.89, 10.11], [2.72, 0.78, 10.09], [0.53, 3.88, 10.09], [4.37, 3.1, 11.43], [2.18, 1.55, 11.43], [2.72, 3.1, 11.43], [0.53, 1.55, 11.43], [4.37, 0.78, 12.78], [2.18, 3.88, 12.78], [2.72, 0.78, 12.78], [0.53, 3.88, 12.78], [4.37, 3.1, 14.12], [2.18, 1.55, 14.12], [2.72, 3.1, 14.12], [0.53, 1.55, 14.12], [4.37, 0.78, 15.46], [2.18, 3.88, 15.46], [2.72, 0.78, 15.46], [0.53, 3.88, 15.46], [4.37, 3.1, 16.81], [2.18, 1.55, 16.81], [2.72, 3.1, 16.81], [0.53, 1.55, 16.81], [4.37, 0.77, 18.15], [2.18, 3.88, 18.15], [2.72, 0.78, 18.15], [0.54, 3.88, 18.15], [4.37, 3.1, 19.5], [2.18, 1.56, 19.5], [2.72, 3.11, 19.48], [0.54, 1.55, 19.48], [4.36, 0.77, 20.83], [2.18, 3.89, 20.83], [2.72, 0.77, 20.86], [0.54, 3.89, 20.86], [4.36, 3.08, 22.17], [2.17, 1.57, 22.17], [2.74, 3.09, 22.09], [0.56, 1.57, 22.09], [0.3, 3.49, 35.55], [2.48, 3.49, 35.77], [0.3, 1.16, 33.35], [0.3, 3.49, 33.38], [0.3, 3.49, 31.06], [2.48, 3.49, 31.06], [0.3, 1.16, 28.75], [0.3, 3.49, 28.75], [0.3, 3.5, 26.44], [0.29, 1.17, 26.49], [0.3, 1.14, 24.22], [0.31, 3.51, 23.98], [2.48, 1.16, 35.55], [0.3, 1.16, 35.77], [2.48, 3.49, 33.35], [2.48, 1.16, 33.38], [2.48, 1.16, 31.06], [0.3, 1.16, 31.06], [2.48, 3.49, 28.75], [2.48, 1.16, 28.75], [2.48, 1.16, 26.44], [2.48, 3.49, 26.49], [2.49, 3.51, 24.22], [2.49, 1.15, 23.98]], "largest_force_eV_per_A": 0.044}, "run_times": ["structure search with the learned potential PET-MAD and D3 (72 atoms): 223 s on 16 vCPUs (AMD EPYC).", "r²SCAN+rVV10 potentials and edges of a bulk crystal in our DFT code (4 atoms): 3 s on 16 vCPUs (AMD EPYC).", "HSE06 band edges of a bulk crystal in our DFT code (4 atoms): 4 s on 16 vCPUs (AMD EPYC).", "r²SCAN+rVV10 relaxation of a slab in our DFT code, 3 runs (24 to 72 atoms): 31 to 101 s each on 16 vCPUs (AMD EPYC, Intel Xeon).", "r²SCAN+rVV10 single point of a slab in our DFT code, 3 runs (24 to 72 atoms): 43 to 97 s each on 16 vCPUs (Intel Xeon)."]}